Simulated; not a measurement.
{"formula": "La2GeB2O8", "space_group": "Pbcn", "property": "orbital make-up of the electronic states", "method": {"name": "r²SCAN, with Löwdin's projections of the states", "program": "our DFT code", "known_error": "In our tests on 61 crystals, our DFT code and VASP agreed within 0.05 eV on a centre and 1 point on a share nine times in ten, but another choice of orbitals often changes a share by 10 to 60% of itself, and typically moves a centre by 0.1 eV, or by 0.3 for an early metal's d and 0.7 for a metal's p."}, "notes": ["Our DFT code projects the states on free atoms' orbitals, made orthogonal by Löwdin's method, and our own script averages over energy, so counts and shares are approximate.", "A shell's centre is the mean energy of the middle 80% of its filled states, over all its element's atoms, and its marks are the means around their 10% and 90% points. Its count includes its share of the bonds, so a formally empty shell has one too.", "What a shell has below the lowest energy that is counted, as in the 2s bands of N, O and F, is left out, so its count can be short.", "Energies are from the valence-band top, and states are counted down to −12 eV, or −17 for Ge 4s. A shell may have gaps between its marks, so its centre is a mean and needn't be a level. Weight in a distant band can pull a mark far out, and the centre too.", "The shares of the highest filled and the lowest empty state are means over any states that are degenerate with them. Those within 0.3 eV can differ, since a flatter band nearby can outweigh that state.", "The rest of the states lies in shells that aren't named, such as most elements' outer s, or in no orbital, as between the atoms. At the lowest empty state it is so large that the named shells are a poor description. Most metals' empty p shells aren't projected on, so their neighbours' counts and shares take in part of that weight.", "The d shell of La is wide enough to take in part of the neighbours' states, so its weight in the filled states can be too high.", "The f shell of La is empty in the free atom, so its count is mixed in from other states, and its weight in the filled states depends much on the projection.", "r²SCAN puts the empty f levels of La too low, so their share of the lowest empty states can be too high.", "The remaining notes are on the crystal's structure and ground state.", "The gap in r²SCAN is typically 20 to 30% too narrow, by our tests."], "structure": {"cell": {"a": 13.911, "b": 4.55, "c": 9.665}, "sites": [["La", "8d", 0.1404, 0.041, 0.0263], ["Ge", "4c", 0, 0.5783, 0.25], ["B", "8d", 0.2005, 0.4653, 0.2947], ["O", "8d", 0.0051, 0.2057, 0.8971], ["O", "8d", 0.1056, 0.3588, 0.2338], ["O", "8d", 0.193, 0.4614, 0.4425], ["O", "8d", 0.2226, 0.235, 0.7387]], "relaxed_in": "r²SCAN", "starting_structure": "a guess, made by putting other elements into another crystal's structure, and relaxing or resizing it with learned potentials"}, "values": {"filled_shells": {"La 5d": {"electrons_per_atom": 1.1, "centre_eV": -2.48, "lower_mark_eV": -5.1, "upper_mark_eV": -0.8}, "La 4f": {"electrons_per_atom": 0.2, "centre_eV": -1.52, "lower_mark_eV": -4.4, "upper_mark_eV": -0.3}, "Ge 4s": {"electrons_per_atom": 0.6, "centre_eV": -7.08, "lower_mark_eV": -9.4, "upper_mark_eV": -4.6}, "Ge 4p": {"electrons_per_atom": 1.0, "centre_eV": -3.95, "lower_mark_eV": -6.1, "upper_mark_eV": -2.2}, "B 2p": {"electrons_per_atom": 1.0, "centre_eV": -4.96, "lower_mark_eV": -7.3, "upper_mark_eV": -2.6}, "O 2p": {"electrons_per_atom": 4.9, "centre_eV": -2.36, "lower_mark_eV": -5.9, "upper_mark_eV": -0.5}}, "shares_within_0.3_eV_of_the_valence_band_top_percent": {"O 2p": 92, "La 4f": 2, "La 5d": 2, "the rest": 4}, "shares_within_0.3_eV_of_the_conduction_band_bottom_percent": {"La 4f": 67, "La 5d": 16, "Ge 4s": 4, "O 2p": 3, "B 2p": 1, "Ge 4p": 1, "the rest": 7}, "shares_of_the_highest_filled_state_percent": {"O 2p": 93, "La 4f": 2, "La 5d": 1, "the rest": 4}, "shares_of_the_lowest_empty_state_percent": {"Ge 4s": 21, "La 4f": 12, "O 2p": 12, "La 5d": 7, "B 2p": 2, "Ge 4p": 1, "the rest": 46}}, "ground_state": {"method": "r²SCAN", "program": "our DFT code", "energy_above_hull_meV_per_atom": 2, "magnetic_order": "none"}, "run_times": {"this_property": ["Our DFT code, r²SCAN single point with density of states (52 atoms, 54 k-points, 288-point k-mesh for the density of states): 2.0 min on 16 vCPUs (AMD EPYC)."]}}